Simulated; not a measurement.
{"material": "I4₁md TaP(001) on R-3m Ba₂PCl(10-14)", "family": "metals on semiconductors and insulators", "design": {"substrate": "Ba2PCl", "film": "TaP", "fit": 1}, "method": "One abrupt interface between two stoichiometric slabs in vacuum, at 0 K, with the film strained to the substrate. The bulk runs that line the slabs up are on that build too, but HSE06's edges are from an earlier one, and keep the places that they have there against the middle of r²SCAN+rVV10's gap. Indices are on the axes of each space group's standard setting. Each crystal was relaxed beforehand in r²SCAN+rVV10 in VASP. The learned potential PET-MAD ranked its faces and endings, and with D3 chose the arrangement, and but for magnetic metals and some other magnets set the film's thinning and inner displacements and each slab's far face, which DFT holds as they are. On earlier builds of our DFT code (PAW, 480 eV, dipole correction), r²SCAN+rVV10 first relaxed up to 6 Å on each side of the interface, and the same atoms of each slab alone, for up to three pairs of endings. The reported pair is the one that then had the highest work of separation less the cost of its two cuts, which is the potential's less what the bare slabs gain in DFT. The (001) of TaP is cut with its metal outermost. Wherever its bare slab's outer plane isn't yet wholly of P, the method starts that slab again with its outer bilayer slid and turned over, so that each Ta lies over an atom of P in the next bilayer, and each P over one of Ta. The film is then joined to the substrate again. PET-MAD, with D3, tries 48 placings of the two relaxed slabs as rigid bodies, and r²SCAN+rVV10 relaxes the best. That cell ends 0.87 J/m² below the first, so it's reported, and its positions from the learned potential are that placing's. In the reported joined cell, TaP's outer plane is wholly of P. The other bare slab is the search's own, and may not be its lowest. Band edges are those of the unstrained bulk crystals in HSE06, plus any spin–orbit shift, lined up by the atoms' potentials in each slab's middle, and followed to the interface along any field there. The spin–orbit shifts of Ba₂PCl are from r²SCAN in VASP.", "check_against_measurements": {"summary": "The barriers were compared with published measurements on 249 pairs, whatever face was measured and with a pair's two barriers related by its measured gap, and were 0.45 eV off for electrons and 0.53 for holes (root mean square), with the largest misses on wide gaps. Their differences between two substrates under one metal beat predicting none, though for electrons only narrowly without the gaps of over 5 eV, but those between two metals on one substrate didn't: they were 0.44 eV off against 0.38, though 70% of those measured at 0.2 eV or more had the right sign. The works were compared with those of 62 pairs, mostly from liquid drops on ceramics or glass and then raised by 28% (the median by which the solid metals' calculated surface energies exceed their liquids' measured surface tensions), and were 0.76 J/m² too high on average, most of all on nitrides, SiC and diamond, and their differences were worse than predicting none (1.04 against 0.54 J/m²). The dipole is unchecked. Where two metals' barriers were calculated to differ by 0.65 eV or more, the measured difference was typically a third of that, so a ranking of metals is the calculation's, and may not hold in real contacts. The 25 electron barriers that were calculated at 0.6 eV or less, with 1.5 eV or more for holes, were 0.5 eV too low on average. About a fifth of the library was added after this comparison: most of its magnets, ordered alloys and semimetals, every crystal of over 24 atoms, and those with Pr, Nd or a noble gas. Eleven electron barriers with those metals, seven of them Cr's, were then 0.77 eV off, or 0.43 without Cr on BN, which was 2.2 eV too low. Three more were stopped unfinished.", "properties": {"electron barrier": {"bar": "missed, with an error in a change of substrate of 0.63 eV, against a bar of 0.40 and 1.31 for predicting no change", "least_change_taken_as_resolved": "0.65 eV"}, "hole barrier": {"bar": "missed, with an error in a change of substrate of 0.80 eV, against a bar of 0.40 and 1.71 for predicting no change", "least_change_taken_as_resolved": "0.8 eV"}}, "failed": {"a barrier's change between two metals on one substrate": "an error of 0.44 eV, against a bar of 0.40 and 0.38 for predicting no change", "work of separation": "an error in a change of 1.04 J/m², against a bar of 0.45 and 0.54 for predicting no change"}}, "known_limit": "Against measurements of liquid metals on crystals with a gap, this method's works of separation did worse than predicting no change. They are those of ideal, clean faces, and can be many times the measured ones, above all on diamond, SiC and nitrides. Our DFT code often warns that a k-mesh, which is shifted off Γ, lacks the crystal's symmetry. For 107 bulk crystals with that warning, the HSE06 gaps were within 0.1 eV of VASP's. Its effect on the slabs is untested.", "warnings": ["Nothing tests how far the two crystals would react in time, or whether this interface could be grown. Other faces, endings or oxygen contents can give very different values."], "caution": "Some of these results are doubtful; see the notes after them.", "substrate": {"formula": "Ba2PCl", "space_group": "R-3m", "lattice_lengths_A": [4.645, 4.645, 22.327], "face": "(10-14)", "cells_in_the_ending": 1, "outer_planes_before_relaxing": "Ba₂PCl, Ba₂PCl at 3.4 Å", "on_the_relaxed_bare_face": "each element's outermost atom lies at a depth of 0.0 Å for Ba, 0.1 Å for Cl and 0.1 Å for P", "hse06_gap_eV": 1.82, "r2scan_rvv10_gap_without_spin_orbit_coupling_eV": 1.33, "spin_orbit_coupling_included": true, "bare_ionisation_energy_eV": 3.66, "bare_electron_affinity_eV": 1.84}, "film": {"formula": "TaP", "space_group": "I4_1md", "lattice_lengths_A": [3.318, 3.318, 11.35], "face": "(001)", "cells_in_the_ending": 1, "outer_planes_before_relaxing": "Ta, P at 0.9 Å, Ta at 2.8 Å", "on_the_relaxed_bare_face": "each element's outermost atom lies at a depth of 0.0 Å for P and 1.0 Å for Ta", "note": "The lattice lengths are the unstrained crystal's, and the bare levels the strained film's.", "bare_work_function_eV": 4.44}, "fit": "4 cells of TaP(001) on 1 of Ba₂PCl(10-14), with [1-10] along [1-210], in 42.6 Å² and 68 atoms; the film is strained by −1.0% and −2.2% in the plane and +1.7% along its normal", "values": {"electron_barrier_eV": 0.84, "hole_barrier_eV": 0.98, "work_of_separation_J_per_m2": 0.97, "shortest_distance_across_A": 3.11, "interface_dipole_eV": 1.76}, "standard_errors": {}, "definitions": {"electron_barrier_eV": "The substrate's conduction edge less the Fermi level.", "hole_barrier_eV": "The Fermi level less the substrate's valence edge.", "work_of_separation_J_per_m2": "The energy to part the interface into two relaxed slabs, with the film still strained.", "shortest_distance_across_A": "The shortest distance between an atom of the substrate and one of the film.", "interface_dipole_eV": "How far joining raises the film's levels against the substrate's, from where a common vacuum level puts them."}, "search": ["the learned potential PET-MAD, with D3's dispersion, relaxed 32 placings, and has a work of separation of 1.85 J/m² for the first joined cell, against its own bare slabs", "Ba₂PCl ends, before relaxing and in one cell of its face, in Ba₂PCl, Ba₂PCl at 3.4 Å", "TaP ends, before relaxing and in one cell of its face, in Ta, P at 0.9 Å, Ta at 2.8 Å"], "other_endings": [], "bonding": "shortest distance across 3.11 Å (Ta–P, the film's atom first); contacts within 1.17 times their covalent radii and 0.7 Å of both atoms' shortest: Ta–P 2.3 per nm² at 3.11 Å, P–Ba 18.8 per nm² at 3.31–3.52 Å, Ta–Ba 4.7 per nm² at 3.50–3.59 Å", "structure": {"cell_A": [[4.645, 0.0, 0.0], [0.0, 9.173, 0.0], [0.0, 0.0, 48.0]], "symbols": "Ba P Cl Ba Ba P Cl Ba Ba P Cl Ba Ba P Cl Ba Ba P Cl Ba Ba P Cl Ba Ba P Cl Ba P Ta P Ta P Ta P Ta P Ta P Ta P Ta P Ta P Ta P Ta P Ta P Ta P Ta P Ta P Ta P Ta P Ta P Ta P Ta P Ta", "substrate_atoms": 28, "positions_from_the_learned_potential_A": [[2.32, 2.25, 6.65], [4.64, 4.26, 6.77], [0.0, 8.94, 6.76], [2.32, 6.43, 6.83], [4.64, 4.47, 9.87], [2.32, 6.61, 9.96], [2.32, 2.02, 9.92], [0.0, 8.75, 10.07], [2.32, 6.79, 13.13], [0.0, 8.94, 13.24], [0.0, 4.35, 13.24], [2.32, 1.92, 13.34], [0.0, 9.14, 16.4], [2.32, 2.12, 16.5], [2.32, 6.71, 16.5], [0.0, 4.27, 16.6], [2.32, 2.32, 19.66], [0.0, 4.47, 19.76], [0.0, 9.06, 19.76], [2.32, 6.62, 19.86], [0.0, 4.65, 22.94], [2.32, 6.8, 23.03], [2.32, 2.22, 23.08], [0.0, 8.95, 23.11], [2.32, 6.99, 26.17], [0.0, 9.17, 26.21], [0.0, 4.47, 26.24], [2.32, 2.01, 26.33], [3.45, 1.03, 41.35], [1.12, 1.03, 40.39], [4.6, 2.17, 38.45], [4.6, 9.05, 37.46], [1.13, 1.02, 35.57], [3.45, 1.02, 34.59], [4.61, 9.05, 32.72], [4.61, 2.17, 31.8], [4.61, 2.17, 29.05], [2.29, 2.17, 30.01], [3.45, 5.61, 41.35], [1.12, 5.62, 40.39], [4.6, 6.76, 38.45], [4.6, 4.46, 37.46], [1.13, 5.61, 35.57], [3.45, 5.61, 34.59], [4.61, 4.46, 32.72], [4.61, 6.75, 31.8], [4.61, 6.75, 29.05], [4.61, 9.05, 30.01], [1.12, 7.91, 41.35], [3.45, 7.91, 40.39], [2.28, 9.05, 38.45], [2.28, 6.76, 37.46], [3.45, 7.9, 35.57], [1.13, 7.9, 34.59], [2.29, 6.75, 32.72], [2.29, 9.05, 31.8], [2.29, 9.05, 29.05], [2.29, 6.75, 30.01], [1.12, 3.32, 41.35], [3.45, 3.32, 40.39], [2.28, 4.46, 38.45], [2.28, 2.17, 37.46], [3.45, 3.31, 35.57], [1.13, 3.31, 34.59], [2.29, 2.17, 32.72], [2.29, 4.46, 31.8], [2.29, 4.46, 29.05], [4.61, 4.46, 30.01]], "relaxed_positions_A": [[2.32, 2.25, 6.65], [4.64, 4.26, 6.77], [0.0, 8.94, 6.76], [2.32, 6.43, 6.83], [4.64, 4.47, 9.87], [2.32, 6.61, 9.96], [2.32, 2.02, 9.92], [0.0, 8.75, 10.07], [2.32, 6.79, 13.13], [0.0, 8.94, 13.24], [0.0, 4.35, 13.24], [2.32, 1.92, 13.34], [0.0, 9.14, 16.4], [2.32, 2.12, 16.5], [2.32, 6.71, 16.5], [0.0, 4.27, 16.6], [2.32, 2.32, 19.66], [0.0, 4.47, 19.76], [0.0, 9.06, 19.76], [2.32, 6.62, 19.86], [-0.01, 4.67, 22.88], [2.32, 6.86, 23.09], [2.32, 2.18, 23.09], [-0.01, 8.95, 23.35], [2.31, 6.77, 26.32], [-0.02, 9.05, 26.57], [-0.01, 4.34, 25.92], [2.31, 2.11, 26.43], [3.45, 1.03, 41.24], [1.13, 1.03, 40.28], [4.61, 2.17, 38.34], [4.61, 9.05, 37.35], [1.13, 1.02, 35.46], [3.45, 1.02, 34.48], [4.62, 9.05, 32.6], [4.61, 2.15, 31.69], [4.61, 2.21, 28.92], [2.29, 2.14, 29.93], [3.45, 5.61, 41.24], [1.13, 5.62, 40.28], [4.61, 6.76, 38.34], [4.61, 4.46, 37.35], [1.13, 5.61, 35.46], [3.45, 5.61, 34.48], [4.62, 4.46, 32.62], [4.62, 6.77, 31.69], [4.62, 6.72, 28.9], [4.62, 9.05, 29.68], [1.13, 7.91, 41.24], [3.45, 7.91, 40.28], [2.29, 9.05, 38.34], [2.29, 6.76, 37.35], [3.45, 7.9, 35.46], [1.13, 7.9, 34.48], [2.3, 6.76, 32.61], [2.29, 9.05, 31.67], [2.29, 9.05, 28.87], [2.3, 6.78, 29.91], [1.13, 3.32, 41.24], [3.45, 3.32, 40.28], [2.29, 4.46, 38.34], [2.29, 2.17, 37.35], [3.45, 3.32, 35.46], [1.13, 3.31, 34.48], [2.29, 2.16, 32.61], [2.3, 4.46, 31.71], [2.3, 4.45, 28.97], [4.62, 4.46, 29.94]], "largest_force_eV_per_A": 0.045}, "notes_on_the_results": {"warnings": ["TaP has few states at its Fermi level, which its faces, strain or doping can therefore move, and it's calculated without spin–orbit coupling.", "The joined cell has rearranged, moving an atom of Ta in TaP by 2.0 Å, and another search could end elsewhere.", "Alone, the slab of TaP has rearranged, moving an atom of Ta by 2.0 Å, much as in the joined cell. Its bare levels are that slab's, and the work is measured against it.", "The new slab is one more start, and not a search of the face's reconstructions, and the second joined cell is one more placing. A lower joined cell would have a higher work, and could have another line-up and dipole. The comparison with measurements had each search's own bare slabs and joined cell, so it doesn't test a work that is found this way."]}, "run_times": ["structure search with the learned potential PET-MAD and D3 (68 atoms): 135 s on 16 vCPUs (AMD EPYC).", "r²SCAN+rVV10 potentials and edges of a bulk crystal in our DFT code (4 atoms): 6 s on 16 vCPUs (AMD EPYC).", "HSE06 band edges of a bulk crystal in our DFT code (4 atoms): 13 s on 16 vCPUs (Intel Xeon).", "r²SCAN+rVV10 relaxation of a slab in our DFT code, 3 runs (28 to 68 atoms): 34 to 119 s each on 16 vCPUs (Intel Xeon).", "r²SCAN+rVV10 single point of a slab in our DFT code (68 atoms): 198 s on 60 vCPUs (Intel Xeon).", "r²SCAN+rVV10 single point of a slab in our DFT code, 2 runs (28 to 40 atoms): 93 to 161 s each on 16 vCPUs (Intel Xeon).", "r²SCAN+rVV10 single point of a slab in our DFT code, 2 runs (68 atoms): 138 to 358 s each on 16 vCPUs (AMD EPYC).", "r²SCAN+rVV10 single point of a slab in our DFT code, 3 runs (28 to 40 atoms): 59 to 100 s each on 8 vCPUs (AMD EPYC).", "potentials and band edges of a bulk crystal in our DFT code, in r²SCAN+rVV10 (4 atoms): 7 s on 16 vCPUs (AMD EPYC).", "r²SCAN+rVV10 relaxation of a slab in our DFT code, 2 runs (40 to 68 atoms): 75 to 152 s each on 8 vCPUs (AMD EPYC, Intel Xeon).", "search of a film's placings with the learned potential PET-MAD and D3 (68 atoms): 47 s on 16 vCPUs (AMD EPYC).", "HSE06 band edges of Ba₂PCl, at listed points and over the zone, in our DFT code (4 atoms): 10 s on 16 vCPUs (AMD EPYC)."]}